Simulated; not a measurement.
{"series": "Local modes of an atom on a site of Y in bixbyite Y₂O₃", "what_changes": "the atom, with its charge", "about": "These values are gathered from the members' own records, and the series may have further members that aren't given here. A pair of members is compared in the methods that have both. The methods disagree on it if two put it in opposite orders, each by more than any stated margin, and it's otherwise too close to tell if one is within that margin. Signs are counted likewise. A percentage is null where the mean size is within the margin. Agreement between methods doesn't show that they're right.", "quantities": [{"quantity": "the harmonic wavenumber of the highest local vibrational mode of the defect's light atoms and their neighbours, in cm⁻¹", "methods_and_checks": ["Plane-wave PAW DFT in VASP, by finite displacements, in cells of 64 to 224 sites. Each method relaxes the defect itself, on one fixed lattice. A mode counts as local only outside the host's phonon bands, so a defect with none may still vibrate faster than one whose mode lies in a gap between them. Another method's value is for the mode that is highest in r²SCAN, though it may not be that method's own highest. It's r²SCAN's value times their ratio, which may be from a smaller cell or fewer k-points. A small v is a vacancy. For modes of heavier atoms, r²SCAN passed a check against 45 measured lines in semiconductors, with none in an oxide. It found no mode for one. Its harmonic values of the rest were 2.0% off on average and 9% at worst, and its changes between defects in one host were 8% off, with the right sign in 269 of the 270 that were over 3%. HSE06 was about 2% off, and PBEsol and RPBE 3 to 4% too low."], "members": [{"member": "Al_Y(+1)", "note": "In r²SCAN it lies 4% above the host's phonon bands, but so near them that the longest longitudinal optical waves, which the cell lacks, may reach it. The light atom with the largest share is Al (16%), which is nearest to O at 1.83 Å and O at 1.84 Å.", "r²SCAN": 646.0, "HSE06": 648.0, "PBEsol": 595.0, "RPBE": 614.0}, {"member": "Al_Y(+2)", "note": "In r²SCAN it lies 5% above the host's phonon bands, but so near them that the longest longitudinal optical waves, which the cell lacks, may reach it. The light atom with the largest share is Al (18%), which is nearest to O at 1.82 Å and O at 1.82 Å.", "r²SCAN": 648.0, "HSE06": 647.0, "PBEsol": 603.0, "RPBE": 625.0}, {"member": "Al_Y(-1)", "note": "In r²SCAN it lies 3% above the host's phonon bands, but so near them that the longest longitudinal optical waves, which the cell lacks, may reach it. It's mostly a motion of the atoms about the light ones. The defect has another mode, which lies higher and above the bands, but has no value here.", "r²SCAN": 636.0, "HSE06": 632.0, "PBEsol": 606.0, "RPBE": 622.0}, {"member": "Al_Y(0)", "note": "In r²SCAN it lies 2% above the host's phonon bands, but so near them that the longest longitudinal optical waves, which the cell lacks, may reach it. It's mostly a motion of the atoms about the light ones. The defect has another mode, which lies higher and above the bands, but has no value here.", "r²SCAN": 634.0, "HSE06": 631.0, "PBEsol": 606.0, "RPBE": 621.0}, {"member": "Si_Y(+1)", "note": "In r²SCAN it lies 26% above the host's phonon bands. The light atom with the largest share is Si (47%), which is nearest to O at 1.69 Å and O at 1.69 Å.", "r²SCAN": 782.0, "HSE06": 791.0, "PBEsol": 754.0, "RPBE": 756.0}, {"member": "Si_Y(+2)", "note": "In r²SCAN it lies 28% above the host's phonon bands. The light atom with the largest share is Si (41%), which is nearest to O at 1.68 Å and O at 1.68 Å.", "r²SCAN": 794.0, "HSE06": 802.0, "PBEsol": 748.0, "RPBE": 755.0}, {"member": "Si_Y(-1)", "note": "In r²SCAN it lies 23% above the host's phonon bands. The light atom with the largest share is Si (39%), which is nearest to O at 1.70 Å and O at 1.70 Å.", "r²SCAN": 759.0, "HSE06": 762.0, "PBEsol": 723.0, "RPBE": 737.0}], "agreement": {"margin": 10.0, "all methods": {"on_each_member's_sign": {"agree": 7, "disagree": 0}, "on_each_pair's_order": {"agree": 14, "disagree": 2, "too_close_to_tell": 5}}, "HSE06 against r²SCAN": {"on_each_member's_sign": {"agree": 7, "disagree": 0}, "on_each_pair's_order": {"agree": 18, "disagree": 0, "too_close_to_tell": 3}, "mean_difference": 2.0, "mean_absolute_difference_as_percent_of_the_mean_size": 0.6, "mean_absolute_difference_in_changes_between_members_as_percent_of_their_mean_size": 7.3}, "PBEsol against r²SCAN": {"on_each_member's_sign": {"agree": 7, "disagree": 0}, "on_each_pair's_order": {"agree": 14, "disagree": 1, "too_close_to_tell": 6}, "mean_difference": -37.7, "mean_absolute_difference_as_percent_of_the_mean_size": 5.4, "mean_absolute_difference_in_changes_between_members_as_percent_of_their_mean_size": 13.6}, "RPBE against r²SCAN": {"on_each_member's_sign": {"agree": 7, "disagree": 0}, "on_each_pair's_order": {"agree": 14, "disagree": 0, "too_close_to_tell": 7}, "mean_difference": -24.1, "mean_absolute_difference_as_percent_of_the_mean_size": 3.4, "mean_absolute_difference_in_changes_between_members_as_percent_of_their_mean_size": 13.3}}}]}